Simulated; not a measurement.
{"material": "I4/m Ti₅Te₄(110) on P4₂/nmc HfO₂(001)", "family": "metals on semiconductors and insulators", "design": {"substrate": "HfO2 P4_2/nmc", "film": "Ti5Te4", "fit": 1}, "method": "One abrupt interface between two stoichiometric slabs in vacuum, at 0 K, with the film strained to the substrate. Indices are on the axes of each space group's standard setting. Each crystal was relaxed beforehand in r²SCAN+rVV10 in VASP. The learned potential PET-MAD ranked its faces and endings, and with D3 chose the arrangement, and but for magnetic metals and some other magnets set the film's thinning and inner displacements and each slab's far face, which DFT holds as they are. r²SCAN+rVV10 in our DFT code (PAW, 480 eV, dipole correction) relaxed up to 6 Å on each side of the interface, and the same atoms of each slab alone, for up to three pairs of endings. The values are those of the pair with the highest work of separation less the cost of its two cuts, which is the potential's less what the bare slabs gain in DFT. Band edges are those of the unstrained bulk crystals in HSE06, plus any spin–orbit shift from r²SCAN in VASP, lined up by the atoms' potentials in each slab's middle, and followed to the interface along any field there.", "check_against_measurements": {"summary": "The barriers were compared with published measurements on 249 pairs, whatever face was measured and with a pair's two barriers related by its measured gap, and were 0.45 eV off for electrons and 0.53 for holes (root mean square), with the largest misses on wide gaps. Their differences between two substrates under one metal beat predicting none, though for electrons only narrowly without the gaps of over 5 eV, but those between two metals on one substrate didn't: they were 0.44 eV off against 0.38, though 70% of those measured at 0.2 eV or more had the right sign. The works were compared with those of 62 pairs, mostly from liquid drops on ceramics or glass and then raised by 28% (the median by which the solid metals' calculated surface energies exceed their liquids' measured surface tensions), and were 0.76 J/m² too high on average, most of all on nitrides, SiC and diamond, and their differences were worse than predicting none (1.04 against 0.54 J/m²). The dipole is unchecked. Where two metals' barriers were calculated to differ by 0.65 eV or more, the measured difference was typically a third of that, so a ranking of metals is the calculation's, and may not hold in real contacts. The 25 electron barriers that were calculated at 0.6 eV or less, with 1.5 eV or more for holes, were 0.5 eV too low on average. About a fifth of the library was added after this comparison: most of its magnets, ordered alloys and semimetals, every crystal of over 24 atoms, and those with Pr, Nd or a noble gas. Eleven electron barriers with those metals, seven of them Cr's, were then 0.77 eV off, or 0.43 without Cr on BN, which was 2.2 eV too low. Three more were stopped unfinished.", "properties": {"electron barrier": {"bar": "missed, with an error in a change of substrate of 0.63 eV, against a bar of 0.40 and 1.31 for predicting no change", "least_change_taken_as_resolved": "0.65 eV"}, "hole barrier": {"bar": "missed, with an error in a change of substrate of 0.80 eV, against a bar of 0.40 and 1.71 for predicting no change", "least_change_taken_as_resolved": "0.8 eV"}}, "failed": {"a barrier's change between two metals on one substrate": "an error of 0.44 eV, against a bar of 0.40 and 0.38 for predicting no change", "work of separation": "an error in a change of 1.04 J/m², against a bar of 0.45 and 0.54 for predicting no change"}}, "known_limit": "Against measurements of liquid metals on crystals with a gap, this method's works of separation did worse than predicting no change. They are those of ideal, clean faces, and can be many times the measured ones, above all on diamond, SiC and nitrides.", "warnings": ["Nothing tests how far the two crystals would react in time, or whether this interface could be grown. Other faces, endings or oxygen contents can give very different values."], "substrate": {"formula": "HfO2", "space_group": "P4_2/nmc", "lattice_lengths_A": [3.564, 3.564, 5.152], "face": "(001)", "cells_in_the_ending": 1, "outer_planes_before_relaxing": "O, Hf at 1.0 Å, O at 2.1 Å, O at 2.6 Å", "on_the_relaxed_bare_face": "each element's outermost atom lies at a depth of 0.0 Å for O and 0.9 Å for Hf", "hse06_gap_eV": 6.3, "r2scan_rvv10_gap_without_spin_orbit_coupling_eV": 5.16, "spin_orbit_coupling_included": true, "bare_ionisation_energy_eV": 9.05, "bare_electron_affinity_eV": 2.75}, "film": {"formula": "Ti5Te4", "space_group": "I4/m", "lattice_lengths_A": [10.152, 10.152, 3.738], "face": "(110)", "cells_in_the_ending": 1, "outer_planes_before_relaxing": "TiTe, Te at 0.8 Å, Ti at 2.0 Å, Ti at 2.4 Å", "on_the_relaxed_bare_face": "each element's outermost atom lies at a depth of 0.0 Å for Te and 0.5 Å for Ti", "note": "The lattice lengths are the unstrained crystal's, and the bare levels the strained film's.", "bare_work_function_eV": 3.71}, "fit": "2 cells of Ti₅Te₄(110) on 4 of HfO₂(001), with [001] along [100], in 50.8 Å² and 120 atoms; the film is strained by −0.7% and −4.6% in the plane and +2.0% along its normal", "values": {"electron_barrier_eV": 1.37, "hole_barrier_eV": 4.94, "work_of_separation_J_per_m2": 0.99, "shortest_distance_across_A": 2.06, "interface_dipole_eV": -0.41}, "standard_errors": {}, "definitions": {"electron_barrier_eV": "The substrate's conduction edge less the Fermi level.", "hole_barrier_eV": "The Fermi level less the substrate's valence edge.", "work_of_separation_J_per_m2": "The energy to part the interface into two relaxed slabs, with the film still strained.", "shortest_distance_across_A": "The shortest distance between an atom of the substrate and one of the film.", "interface_dipole_eV": "How far joining raises the film's levels against the substrate's, from where a common vacuum level puts them."}, "search": ["the learned potential PET-MAD, with D3's dispersion, relaxed 32 placings, and has a work of separation of 1.21 J/m² for this one", "HfO₂ ends, before relaxing and in one cell of its face, in O, Hf at 1.0 Å, O at 2.1 Å, O at 2.6 Å", "Ti₅Te₄ ends, before relaxing and in one cell of its face, in TiTe, Te at 0.8 Å, Ti at 2.0 Å, Ti at 2.4 Å"], "other_endings": [], "bonding": "shortest distance across 2.06 Å (Ti–O, the film's atom first); contacts within 1.17 times their covalent radii and 0.7 Å of both atoms' shortest: Ti–O 3.9 per nm² at 2.06–2.07 Å, Te–Hf 7.9 per nm² at 3.29–3.52 Å", "structure": {"cell_A": [[3.564, 0.0, 0.0], [0.0, 14.257, 0.0], [0.0, 0.0, 44.8]], "symbols": "O Hf O O Hf O O Hf O O Hf O O Hf O O Hf O O Hf O O Hf O O Hf O O Hf O O Hf O O Hf O O Hf O O Hf O O Hf O O Hf O O Hf O O Hf O O Hf O O Hf O O Hf O O Hf O O Hf O O Hf O O Hf O O Hf O O Hf O O Hf O Te Ti Te Ti Ti Ti Te Ti Te Te Ti Te Ti Ti Ti Te Ti Te Te Ti Te Ti Ti Ti Te Ti Te Te Ti Te Ti Ti Ti Te Ti Te", "substrate_atoms": 84, "positions_from_the_learned_potential_A": [[1.76, 0.01, 6.53], [1.76, 1.79, 7.48], [3.54, 1.79, 8.41], [1.76, 0.01, 9.14], [3.54, 0.0, 10.11], [3.56, 1.78, 11.11], [1.78, 0.0, 11.71], [1.78, 1.78, 12.72], [0.0, 1.78, 13.76], [1.78, 0.0, 14.26], [0.0, 0.0, 15.3], [0.0, 1.78, 16.34], [1.78, 0.0, 16.84], [1.78, 1.78, 17.88], [0.0, 1.82, 18.92], [1.76, 0.03, 19.47], [0.0, 0.01, 20.43], [3.28, 1.8, 21.43], [1.34, 14.24, 22.2], [0.93, 1.73, 23.19], [2.74, 1.51, 24.06], [1.76, 3.57, 6.53], [1.76, 5.35, 7.48], [3.54, 5.36, 8.41], [1.76, 3.57, 9.14], [3.54, 3.56, 10.11], [3.56, 5.35, 11.11], [1.78, 3.56, 11.71], [1.78, 5.35, 12.72], [0.0, 5.35, 13.76], [1.78, 3.56, 14.26], [0.0, 3.56, 15.3], [0.0, 5.35, 16.34], [1.78, 3.56, 16.84], [1.78, 5.35, 17.88], [0.0, 5.36, 18.93], [1.78, 3.59, 19.53], [0.01, 3.58, 20.47], [3.18, 5.36, 21.44], [1.13, 3.62, 22.47], [0.69, 5.43, 23.23], [2.49, 5.63, 24.22], [1.76, 7.14, 6.53], [1.76, 8.92, 7.48], [3.54, 8.92, 8.41], [1.76, 7.14, 9.14], [3.54, 7.13, 10.11], [3.56, 8.91, 11.11], [1.78, 7.13, 11.71], [1.78, 8.91, 12.72], [0.0, 8.91, 13.76], [1.78, 7.13, 14.26], [0.0, 7.13, 15.3], [0.0, 8.91, 16.34], [1.78, 7.13, 16.84], [1.78, 8.91, 17.88], [0.0, 8.94, 18.93], [1.75, 7.15, 19.46], [3.55, 7.15, 20.43], [3.14, 8.93, 21.42], [1.28, 7.09, 22.21], [1.69, 8.87, 23.1], [3.44, 8.69, 24.02], [1.76, 10.7, 6.53], [1.76, 12.48, 7.48], [3.54, 12.48, 8.41], [1.76, 10.7, 9.14], [3.54, 10.69, 10.11], [3.56, 12.48, 11.11], [1.78, 10.69, 11.71], [1.78, 12.47, 12.72], [0.0, 12.47, 13.76], [1.78, 10.69, 14.26], [0.0, 10.69, 15.3], [0.0, 12.47, 16.34], [1.78, 10.69, 16.84], [1.78, 12.47, 17.88], [0.0, 12.49, 18.94], [1.76, 10.72, 19.51], [3.55, 10.7, 20.47], [3.17, 12.48, 21.46], [1.4, 10.73, 22.35], [1.88, 12.54, 23.13], [0.08, 12.71, 24.17], [0.41, 13.74, 38.27], [0.41, 4.62, 37.75], [2.19, 2.59, 37.47], [2.19, 0.15, 36.24], [2.19, 5.03, 35.73], [0.41, 2.77, 35.35], [0.41, 0.32, 34.14], [2.19, 12.59, 33.47], [2.19, 3.4, 33.32], [2.19, 13.74, 30.95], [2.19, 4.55, 30.81], [0.43, 2.58, 30.15], [0.37, 0.1, 28.94], [0.47, 5.0, 28.52], [2.24, 2.75, 28.07], [2.12, 0.28, 26.85], [0.29, 12.59, 26.22], [0.51, 3.41, 26.07], [2.19, 6.61, 38.27], [2.19, 11.75, 37.75], [0.41, 9.72, 37.47], [0.41, 7.28, 36.24], [0.41, 12.16, 35.73], [2.19, 9.9, 35.35], [2.19, 7.44, 34.14], [0.41, 5.47, 33.47], [0.41, 10.53, 33.32], [0.41, 6.62, 30.95], [0.41, 11.68, 30.81], [2.17, 9.72, 30.14], [2.23, 7.24, 28.95], [2.13, 12.13, 28.51], [0.36, 9.89, 28.06], [0.48, 7.42, 26.86], [2.3, 5.47, 26.28], [2.09, 10.53, 26.06]], "relaxed_positions_A": [[1.76, 0.01, 6.53], [1.76, 1.79, 7.48], [3.54, 1.79, 8.41], [1.76, 0.01, 9.14], [3.54, 0.0, 10.11], [3.56, 1.78, 11.11], [1.78, 0.0, 11.71], [1.78, 1.78, 12.72], [0.0, 1.78, 13.76], [1.78, 0.0, 14.26], [0.0, 0.0, 15.3], [0.0, 1.78, 16.34], [1.78, 0.0, 16.84], [1.78, 1.78, 17.88], [-0.0, 1.82, 18.88], [1.76, 0.02, 19.44], [-0.0, 0.01, 20.45], [3.29, 1.8, 21.39], [1.35, 14.25, 22.16], [0.91, 1.74, 23.19], [2.72, 1.43, 24.01], [1.76, 3.57, 6.53], [1.76, 5.35, 7.48], [3.54, 5.36, 8.41], [1.76, 3.57, 9.14], [3.54, 3.56, 10.11], [3.56, 5.35, 11.11], [1.78, 3.56, 11.71], [1.78, 5.35, 12.72], [0.0, 5.35, 13.76], [1.78, 3.56, 14.26], [0.0, 3.56, 15.3], [0.0, 5.35, 16.34], [1.78, 3.56, 16.84], [1.78, 5.35, 17.88], [0.0, 5.35, 18.89], [1.77, 3.59, 19.52], [0.02, 3.59, 20.48], [3.2, 5.37, 21.41], [1.12, 3.63, 22.44], [0.72, 5.45, 23.22], [2.51, 5.65, 24.14], [1.76, 7.14, 6.53], [1.76, 8.92, 7.48], [3.54, 8.92, 8.41], [1.76, 7.14, 9.14], [3.54, 7.13, 10.11], [3.56, 8.91, 11.11], [1.78, 7.13, 11.71], [1.78, 8.91, 12.72], [0.0, 8.91, 13.76], [1.78, 7.13, 14.26], [0.0, 7.13, 15.3], [0.0, 8.91, 16.34], [1.78, 7.13, 16.84], [1.78, 8.91, 17.88], [0.0, 8.94, 18.89], [1.75, 7.14, 19.43], [3.55, 7.16, 20.44], [3.12, 8.94, 21.38], [1.31, 7.11, 22.16], [1.75, 8.87, 23.12], [3.5, 8.59, 23.97], [1.76, 10.7, 6.53], [1.76, 12.48, 7.48], [3.54, 12.48, 8.41], [1.76, 10.7, 9.14], [3.54, 10.69, 10.11], [3.56, 12.48, 11.11], [1.78, 10.69, 11.71], [1.78, 12.47, 12.72], [0.0, 12.47, 13.76], [1.78, 10.69, 14.26], [0.0, 10.69, 15.3], [0.0, 12.47, 16.34], [1.78, 10.69, 16.84], [1.78, 12.47, 17.88], [0.0, 12.49, 18.9], [1.75, 10.72, 19.49], [3.55, 10.71, 20.49], [3.16, 12.48, 21.42], [1.43, 10.73, 22.33], [1.88, 12.54, 23.14], [0.09, 12.73, 24.09], [0.41, 13.69, 38.26], [0.41, 4.57, 37.74], [2.19, 2.55, 37.46], [2.19, 0.11, 36.23], [2.2, 4.99, 35.72], [0.41, 2.73, 35.34], [0.41, 0.27, 34.13], [2.19, 12.55, 33.46], [2.2, 3.36, 33.32], [2.2, 13.7, 30.94], [2.2, 4.51, 30.8], [0.44, 2.55, 30.11], [0.38, 0.07, 28.93], [0.47, 4.96, 28.48], [2.24, 2.7, 28.04], [2.12, 0.24, 26.84], [0.3, 12.58, 26.14], [0.52, 3.37, 26.02], [2.19, 6.57, 38.26], [2.19, 11.7, 37.74], [0.41, 9.68, 37.46], [0.41, 7.23, 36.23], [0.41, 12.12, 35.72], [2.2, 9.85, 35.34], [2.19, 7.4, 34.13], [0.41, 5.42, 33.46], [0.41, 10.48, 33.32], [0.41, 6.57, 30.94], [0.41, 11.63, 30.8], [2.17, 9.68, 30.11], [2.23, 7.2, 28.93], [2.14, 12.09, 28.47], [0.36, 9.85, 28.03], [0.48, 7.38, 26.85], [2.31, 5.45, 26.19], [2.09, 10.5, 26.0]], "largest_force_eV_per_A": 0.02}, "run_times": ["structure search with the learned potential PET-MAD and D3 (120 atoms): 339 s on 16 vCPUs (AMD EPYC).", "r²SCAN+rVV10 potentials and edges of a bulk crystal in our DFT code (6 atoms): 4 s on 16 vCPUs (AMD EPYC).", "HSE06 band edges of a bulk crystal in our DFT code (6 atoms): 7 s on 16 vCPUs (AMD EPYC).", "r²SCAN+rVV10 relaxation of a slab in our DFT code, 3 runs (36 to 120 atoms): 42 to 848 s each on 16 vCPUs (AMD EPYC, Intel Xeon).", "r²SCAN+rVV10 single point of a slab in our DFT code, 3 runs (36 to 120 atoms): 39 to 221 s each on 16 vCPUs (AMD EPYC)."]}